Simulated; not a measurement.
{"formula": "K2ZrNb6Cl18", "space_group": "R-3", "property": "band gap", "method": {"name": "HSE06, without phonons or spin–orbit coupling", "program": "dft", "known_error": "We have no test on such magnets, and in our tests on 44 magnetic insulators of 3d metals HSE06 missed the measured gap by 0.7 eV on average."}, "notes": ["An atomic sphere holds only a third to three quarters of a 4d or 5d ion's spin.", "Coordinates of k are in the reciprocal axes of the conventional cell.", "The remaining notes are on the crystal's structure and ground state.", "r²SCAN can choose the wrong magnetic order, or give one to a crystal that really has none."], "caution": "The crystal's structure or ground state is in some doubt; see the notes after the results.", "structure": {"cell": {"a": 9.321, "c": 25.362}, "sites": [["K", "6c", 0, 0, 0.2791], ["Zr", "3a", 0, 0, 0], ["Nb", "18f", 0.0451, 0.2012, 0.5447], ["Cl", "18f", 0.0299, 0.2377, 0.9415], ["Cl", "18f", 0.047, 0.2434, 0.1681], ["Cl", "18f", 0.0517, 0.2329, 0.389]], "relaxed_in": "r²SCAN", "starting_structure": "a guess, made by putting other elements into another crystal's structure, and relaxing or resizing it with learned potentials"}, "values": {"band_gap_eV": 0.79, "gap_type": "direct", "valence_top_at": "zone-boundary point k = (0, 0.5, 1)", "conduction_bottom_at": "zone-boundary point k = (0, 0.5, 1)", "least_direct_gap_eV": 0.79, "sizes_of_the_largest_moments_within_atomic_spheres_μB": {"Zr": 0.56, "Nb": 0.14}}, "ground_state": {"method": "r²SCAN", "program": "dft", "energy_above_hull_meV_per_atom": 31, "band_gap_eV": 0.06, "magnetic_order": "ferromagnetic"}, "notes_on_the_results": {"notes": ["Both edges belong to the majority spin.", "The conduction bands are as low at the zone-boundary point k = (0, 0, 1.5), to within 0.01 eV.", "The remaining notes are on the crystal's structure and ground state.", "A distortion to a lower symmetry strains the crystal by up to 0.3% and shifts atoms by up to 0.04 Å, which is averaged out in the structure that is given."]}, "run_times": {"this_property": ["HSE06 single point with band energies, 3 runs (27 atoms, 12 k-points, spin-polarised): from 2.6 min (bands at 7 k-points) to 3.2 min (bands at 8 k-points) on 32 vCPUs (Intel Xeon), summing to 9.1 min.", "PBEsol+U single point, 4 runs (27 atoms, 8 k-points, spin-polarised): 27 to 46 s each on 4 vCPUs (Intel Xeon), summing to 2.2 min.", "PBEsol+U search for the lowest filling of the orbitals (27 atoms, 8 k-points, spin-polarised, light settings): 16 min on 4 vCPUs (Intel Xeon).", "PBEsol+U single point, 2 runs (27 atoms, 8 k-points, spin-polarised): 7.5 to 7.6 min each on 4 vCPUs (Intel Xeon).", "Together these used 7.1 vCPU-hours."]}}